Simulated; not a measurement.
{"formula": "Cs2Gd2Bi2S", "space_group": "I4/mmm", "property": "Bader charges", "method": {"name": "r²SCAN+rVV10, with Bader's analysis of the density", "program": "our DFT code", "known_error": "In our tests on over 100 crystals, our DFT code's and VASP's mean charges of an element differed by 0.01 e in the median, and by about 0.3 e at most, in perchlorates, where our DFT code's match a calculation with all the electrons."}, "notes": ["A Bader charge is not an oxidation state: in a salt it's usually smaller, and in an alloy it also counts how the atoms share the space.", "Our own script averages the atoms' charges, and gives any maximum of the density on a bond between two like atoms of a non-metal or metalloid to those atoms.", "Electrons between the atoms, as in an electride, count as an atom's unless the density has a maximum there.", "The values leave out spin–orbit coupling."], "caution": "The crystal's structure or ground state is in some doubt; see the notes after the results.", "structure": {"cell": {"a": 5.333, "c": 19.408}, "sites": [["Cs", "4e", 0, 0, 0.1834], ["Gd", "4c", 0, 0.5, 0], ["Bi", "4e", 0, 0, 0.3945], ["S", "2a", 0, 0, 0]], "relaxed_in": "r²SCAN+rVV10", "starting_structure": "a guess, made by putting other elements into another crystal's structure, and relaxing or resizing it with learned potentials"}, "values": {"mean_charges_e": {"Cs": 0.7, "Gd": 1.61, "Bi": -1.59, "S": -1.43}, "mean_basin_volumes_Å3": {"Cs": 43.9, "Gd": 20.1, "Bi": 58.9, "S": 28.0}}, "ground_state": {"method": "r²SCAN+rVV10", "program": "our DFT code", "energy_above_hull_meV_per_atom": 4, "magnetic_order": "ferromagnetic", "kind_of_order_is_decided_in_this_method": false}, "notes_on_the_results": {"notes": ["The remaining notes are on the crystal's structure and ground state.", "The magnetic order is undecided, since the lowest states are too close to rank with confidence.", "r²SCAN+rVV10 can choose the wrong magnetic order in a metal."]}, "run_times": {"this_property": ["Our DFT code, r²SCAN+rVV10 single point with Bader charges (7 atoms, 392 k-points, spin-polarised): 44 s on 16 vCPUs (Intel Xeon)."]}}